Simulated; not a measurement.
{"material": "P6/mmm SrPd₅(10-10) on I4mm BaSrTi₂O₆(110) [perovskite (100)]", "family": "metals on semiconductors and insulators", "design": {"substrate": "BaSrTi2O6", "film": "SrPd5", "fit": 1}, "method": "One abrupt interface between two stoichiometric slabs in vacuum, at 0 K, with the film strained to the substrate. Indices are on the axes of each space group's standard setting. Each crystal was relaxed beforehand in r²SCAN+rVV10 in VASP. The learned potential PET-MAD ranked its faces and endings, and with D3 chose the arrangement, and but for magnetic metals and some other magnets set the film's thinning and inner displacements and each slab's far face, which DFT holds as they are. r²SCAN+rVV10 in our DFT code (PAW, 480 eV, dipole correction) relaxed up to 6 Å on each side of the interface, and the same atoms of each slab alone, for up to three pairs of endings. The values are those of the pair with the highest work of separation less the cost of its two cuts, which is the potential's less what the bare slabs gain in DFT. Band edges are those of the unstrained bulk crystals in HSE06, plus any spin–orbit shift from r²SCAN in VASP, lined up by the atoms' potentials in each slab's middle, and followed to the interface along any field there.", "check_against_measurements": {"summary": "The barriers were compared with published measurements on 249 pairs, whatever face was measured and with a pair's two barriers related by its measured gap, and were 0.45 eV off for electrons and 0.53 for holes (root mean square), with the largest misses on wide gaps. Their differences between two substrates under one metal beat predicting none, though for electrons only narrowly without the gaps of over 5 eV, but those between two metals on one substrate didn't: they were 0.44 eV off against 0.38, though 70% of those measured at 0.2 eV or more had the right sign. The works were compared with those of 62 pairs, mostly from liquid drops on ceramics or glass and then raised by 28% (the median by which the solid metals' calculated surface energies exceed their liquids' measured surface tensions), and were 0.76 J/m² too high on average, most of all on nitrides, SiC and diamond, and their differences were worse than predicting none (1.04 against 0.54 J/m²). The dipole is unchecked. Where two metals' barriers were calculated to differ by 0.65 eV or more, the measured difference was typically a third of that, so a ranking of metals is the calculation's, and may not hold in real contacts. The 25 electron barriers that were calculated at 0.6 eV or less, with 1.5 eV or more for holes, were 0.5 eV too low on average. About a fifth of the library was added after this comparison: most of its magnets, ordered alloys and semimetals, every crystal of over 24 atoms, and those with Pr, Nd or a noble gas. Eleven electron barriers with those metals, seven of them Cr's, were then 0.77 eV off, or 0.43 without Cr on BN, which was 2.2 eV too low. Three more were stopped unfinished.", "properties": {"electron barrier": {"bar": "missed, with an error in a change of substrate of 0.63 eV, against a bar of 0.40 and 1.31 for predicting no change", "least_change_taken_as_resolved": "0.65 eV"}, "hole barrier": {"bar": "missed, with an error in a change of substrate of 0.80 eV, against a bar of 0.40 and 1.71 for predicting no change", "least_change_taken_as_resolved": "0.8 eV"}}, "failed": {"a barrier's change between two metals on one substrate": "an error of 0.44 eV, against a bar of 0.40 and 0.38 for predicting no change", "work of separation": "an error in a change of 1.04 J/m², against a bar of 0.45 and 0.54 for predicting no change"}}, "known_limit": "Against measurements of liquid metals on crystals with a gap, this method's works of separation did worse than predicting no change. They are those of ideal, clean faces, and can be many times the measured ones, above all on diamond, SiC and nitrides. Our DFT code often warns that a k-mesh, which is shifted off Γ, lacks the crystal's symmetry. For 107 bulk crystals with that warning, the HSE06 gaps were within 0.1 eV of VASP's. Its effect on the slabs is untested.", "warnings": ["BaSrTi₂O₆ is a small ordered cell, which stands for a crystal whose mixed atoms are usually disordered. Its gap and band edges may differ from a random one's by a few tenths of an eV.", "Nothing tests how far the two crystals would react in time, or whether this interface could be grown. Other faces, endings or oxygen contents can give very different values."], "caution": "Some of these results are doubtful; see the notes after them.", "substrate": {"formula": "BaSrTi2O6", "space_group": "I4mm", "lattice_lengths_A": [5.577, 5.577, 7.928], "face": "(110)", "cells_in_the_ending": 1, "outer_planes_before_relaxing": "Ti₂O₄, BaSrO₂ at 2.0 Å", "on_the_relaxed_bare_face": "each element's outermost atom lies at a depth of 0.0 Å for O, 0.1 Å for Ti, 1.8 Å for Sr and 1.9 Å for Ba", "hse06_gap_eV": 3.31, "r2scan_rvv10_gap_without_spin_orbit_coupling_eV": 2.23, "spin_orbit_coupling_included": true, "bare_ionisation_energy_eV": 7.32, "bare_electron_affinity_eV": 4.01}, "film": {"formula": "SrPd5", "space_group": "P6/mmm", "lattice_lengths_A": [5.387, 5.387, 4.39], "face": "(10-10)", "cells_in_the_ending": 1, "outer_planes_before_relaxing": "SrPd, Pd at 1.6 Å, Pd₂ at 2.3 Å", "on_the_relaxed_bare_face": "each element's outermost atom lies at a depth of 0.0 Å for Pd and 0.2 Å for Sr", "note": "The lattice lengths are the unstrained crystal's, and the bare levels the strained film's.", "bare_work_function_eV": 3.16}, "fit": "4 cells of SrPd₅(10-10) on 3 of BaSrTi₂O₆(110), with [1-210] along [1-11], in 93.8 Å² and 222 atoms; the film is strained by +3.8% and −4.5% in the plane and +1.1% along its normal", "values": {"electron_barrier_eV": 0.09, "hole_barrier_eV": 3.21, "work_of_separation_J_per_m2": 1.54, "shortest_distance_across_A": 2.2, "interface_dipole_eV": -0.94}, "standard_errors": {"electron_barrier_eV": 0.2, "hole_barrier_eV": 0.2, "interface_dipole_eV": 0.2}, "definitions": {"electron_barrier_eV": "The substrate's conduction edge less the Fermi level.", "hole_barrier_eV": "The Fermi level less the substrate's valence edge.", "work_of_separation_J_per_m2": "The energy to part the interface into two relaxed slabs, with the film still strained.", "shortest_distance_across_A": "The shortest distance between an atom of the substrate and one of the film.", "interface_dipole_eV": "How far joining raises the film's levels against the substrate's, from where a common vacuum level puts them.", "standard_errors": "Rough allowances for tied endings, a field in a slab, charge in r²SCAN's bands or a semimetal's gap on the k-mesh. They aren't statistical, and leave out the method's own error."}, "search": ["the learned potential PET-MAD, with D3's dispersion, relaxed 32 placings of 4 pairs of endings, and has a work of separation of 1.57 J/m² for this one", "BaSrTi₂O₆ ends, before relaxing and in one cell of its face, in Ti₂O₄, BaSrO₂ at 2.0 Å", "SrPd₅ ends, before relaxing and in one cell of its face, in SrPd, Pd at 1.6 Å, Pd₂ at 2.3 Å", "BaSrTi₂O₆'s indices are on its ordered cell's axes, and its (110) is the (100) face of its parent perovskite"], "other_endings": ["in the same DFT with SrPd₅ ending in Pd, Pd₂ at 0.8 Å, Pd at 1.6 Å, which ranks 0.30 J/m² behind: electron barrier 0.54 eV, hole barrier 2.76 eV, dipole +0.70 eV and work of separation 1.23 J/m², with a bare work function of 5.26 eV for SrPd₅ and Pd–O nearest across (its joined cell's furthest atom, of Pd, moved 0.69 Å)", "in the same DFT with BaSrTi₂O₆ ending in BaSrO₂, Ti₂O₄ at 2.0 Å and SrPd₅ ending in Pd, Pd₂ at 0.8 Å, Pd at 1.6 Å, which ranks 0.53 J/m² behind: electron barrier 2.05 eV, hole barrier 1.25 eV, dipole +2.34 eV and work of separation 1.00 J/m², with a bare ionisation energy of 4.18 eV for BaSrTi₂O₆, a bare work function of 5.26 eV for SrPd₅ and Pd–O nearest across (its joined cell's furthest atom, of Pd, moved 0.41 Å; less sure, for a field in a slab)"], "bonding": "shortest distance across 2.20 Å (Pd–O, the film's atom first); contacts within 1.17 times their covalent radii and 0.7 Å of both atoms' shortest: Pd–O 4.3 per nm² at 2.20–2.26 Å, Sr–O 6.4 per nm² at 2.45–2.62 Å, Pd–Ti 4.3 per nm² at 2.64–2.72 Å, Sr–Ti 2.1 per nm² at 3.11–3.12 Å", "structure": {"cell_A": [[5.592, 0.0, 0.0], [-0.087, 16.774, 0.0], [0.0, 0.0, 46.08]], "symbols": "Ba Sr O O O Ti Ti O O O Ba Sr O O O Ti Ti O O O Ba Sr O O O Ti Ti O O O Ba Sr O O O Ti Ti O O O Ba Sr O O O Ti Ti O O O Ba Sr O O O Ti Ti O O O Ba Sr O O O Ti Ti O O O Ba Sr O O O Ti Ti O O O Ba Sr O O O Ti Ti O O O Ba Sr O O O Ti Ti O O O Ba Sr O O O Ti Ti O O O Ba Sr O O O Ti Ti O O O Ba Sr O O O Ti Ti O O O Ba Sr O O O Ti Ti O O O Ba Sr O O O Ti Ti O O O Pd Pd Pd Pd Sr Pd Pd Pd Pd Pd Sr Pd Pd Pd Pd Pd Sr Pd Pd Pd Pd Pd Sr Pd Pd Pd Pd Pd Sr Pd Pd Pd Pd Pd Sr Pd Pd Pd Pd Pd Sr Pd Pd Pd Pd Pd Sr Pd Pd Pd Pd Pd Sr Pd Pd Pd Pd Pd Sr Pd Pd Pd Pd Pd Sr Pd Pd Pd Pd Pd Sr Pd", "substrate_atoms": 150, "positions_from_the_learned_potential_A": [[2.77, 2.82, 6.86], [0.0, 0.01, 7.15], [2.72, 0.03, 6.87], [5.54, 2.87, 6.87], [1.34, 4.23, 8.81], [2.76, 5.6, 8.77], [-0.01, 2.8, 8.77], [4.12, 4.24, 8.8], [1.35, 1.45, 8.8], [4.15, 1.43, 8.78], [5.57, 0.02, 10.83], [2.78, 2.81, 10.82], [5.51, 2.84, 10.8], [2.75, 0.06, 10.8], [4.13, 1.45, 12.75], [-0.01, 2.79, 12.76], [2.77, 5.59, 12.76], [1.33, 1.46, 12.76], [4.11, 4.25, 12.76], [1.32, 4.25, 12.76], [2.76, 2.82, 14.73], [5.58, 0.01, 14.73], [2.74, 0.05, 14.73], [5.53, 2.85, 14.73], [1.32, 4.25, 16.7], [2.77, 5.59, 16.7], [-0.01, 2.79, 16.7], [4.11, 4.25, 16.7], [1.33, 1.46, 16.7], [4.13, 1.45, 16.71], [5.57, 0.02, 18.67], [2.77, 2.8, 18.67], [5.52, 2.84, 18.67], [2.75, 0.06, 18.67], [4.13, 1.45, 20.64], [5.53, 2.78, 20.59], [2.73, 5.59, 20.59], [1.32, 1.47, 20.64], [4.1, 4.25, 20.65], [1.32, 4.27, 20.69], [2.69, 2.81, 22.62], [5.39, 16.77, 22.63], [2.68, 0.06, 22.65], [5.47, 2.81, 22.62], [1.3, 4.31, 24.43], [2.63, 5.52, 24.49], [5.43, 2.76, 24.49], [4.12, 4.31, 24.67], [1.24, 1.47, 24.66], [4.07, 1.51, 24.7], [2.74, 8.41, 6.86], [-0.03, 5.6, 7.15], [2.69, 5.63, 6.87], [5.51, 8.46, 6.87], [1.31, 9.82, 8.81], [2.74, 11.19, 8.77], [-0.04, 8.4, 8.77], [4.09, 9.83, 8.8], [1.32, 7.04, 8.8], [4.12, 7.03, 8.78], [5.54, 5.61, 10.83], [2.75, 8.4, 10.82], [5.48, 8.43, 10.8], [2.72, 5.65, 10.8], [4.1, 7.04, 12.75], [-0.04, 8.39, 12.76], [2.74, 11.18, 12.76], [1.3, 7.05, 12.76], [4.08, 9.84, 12.76], [1.29, 9.84, 12.76], [2.73, 8.41, 14.73], [5.56, 5.6, 14.73], [2.71, 5.64, 14.73], [5.5, 8.44, 14.73], [1.29, 9.84, 16.7], [2.74, 11.18, 16.7], [-0.04, 8.39, 16.7], [4.08, 9.84, 16.7], [1.3, 7.05, 16.7], [4.1, 7.04, 16.71], [5.54, 5.62, 18.67], [2.75, 8.39, 18.67], [5.49, 8.44, 18.67], [2.72, 5.65, 18.67], [4.15, 7.05, 20.64], [-0.04, 8.38, 20.57], [2.74, 11.17, 20.59], [1.34, 7.07, 20.64], [4.11, 9.85, 20.65], [1.32, 9.84, 20.67], [2.79, 8.4, 22.62], [5.47, 5.58, 22.63], [2.81, 5.7, 22.62], [-0.03, 8.44, 22.64], [1.36, 9.87, 24.65], [2.8, 11.15, 24.49], [0.05, 8.36, 24.48], [4.17, 9.92, 24.68], [1.41, 7.07, 24.62], [4.26, 7.18, 24.78], [2.71, 14.0, 6.86], [-0.06, 11.19, 7.15], [2.66, 11.22, 6.87], [5.48, 14.05, 6.87], [1.28, 15.41, 8.81], [2.79, 0.01, 8.77], [-0.07, 13.99, 8.77], [4.06, 15.42, 8.8], [1.29, 12.63, 8.8], [4.09, 12.62, 8.78], [5.51, 11.21, 10.83], [2.72, 13.99, 10.82], [5.46, 14.02, 10.8], [2.69, 11.24, 10.8], [4.08, 12.63, 12.75], [-0.07, 13.98, 12.76], [2.71, 16.77, 12.76], [1.27, 12.64, 12.76], [4.05, 15.44, 12.76], [1.27, 15.43, 12.76], [2.7, 14.0, 14.73], [5.53, 11.19, 14.73], [2.68, 11.23, 14.73], [5.47, 14.03, 14.73], [1.27, 15.43, 16.7], [2.71, 16.77, 16.7], [-0.07, 13.98, 16.7], [4.05, 15.44, 16.7], [1.27, 12.64, 16.7], [4.08, 12.63, 16.71], [5.51, 11.21, 18.67], [2.72, 13.99, 18.67], [5.46, 14.03, 18.67], [2.69, 11.24, 18.67], [4.07, 12.65, 20.64], [5.5, 13.97, 20.59], [2.66, 16.77, 20.57], [1.26, 12.65, 20.69], [4.03, 15.46, 20.65], [1.26, 15.44, 20.65], [2.7, 14.01, 22.63], [-0.03, 11.17, 22.63], [2.76, 11.21, 22.62], [5.41, 14.13, 22.62], [1.14, 15.49, 24.61], [2.54, 16.77, 24.48], [-0.04, 13.9, 24.48], [3.92, 15.58, 24.74], [1.22, 12.63, 24.42], [4.06, 12.7, 24.69], [4.12, 12.82, 39.22], [5.46, 14.92, 38.47], [2.75, 14.92, 38.47], [1.32, 12.83, 37.88], [4.12, 12.83, 36.2], [1.31, 14.92, 36.18], [1.32, 12.83, 34.62], [2.71, 14.92, 33.86], [5.51, 14.92, 33.85], [4.12, 12.83, 33.07], [1.32, 12.83, 31.53], [4.14, 14.96, 31.52], [4.13, 12.83, 30.06], [-0.03, 14.99, 29.16], [2.72, 14.88, 29.16], [1.23, 12.81, 28.43], [3.96, 12.88, 27.15], [1.19, 14.78, 26.72], [4.18, 0.24, 39.22], [5.53, 2.34, 38.47], [2.82, 2.34, 38.47], [1.39, 0.24, 37.88], [4.18, 0.25, 36.2], [1.38, 2.34, 36.18], [1.38, 0.25, 34.62], [2.78, 2.34, 33.86], [5.57, 2.34, 33.85], [4.18, 0.25, 33.07], [1.39, 0.25, 31.45], [4.23, 2.31, 31.51], [4.14, 0.24, 29.9], [0.08, 2.29, 29.14], [2.87, 2.37, 29.1], [1.75, 0.25, 28.16], [4.74, 0.2, 26.78], [1.33, 2.46, 26.68], [4.16, 4.44, 39.22], [5.51, 6.53, 38.47], [2.8, 6.53, 38.47], [1.37, 4.44, 37.88], [4.16, 4.44, 36.2], [1.36, 6.54, 36.18], [1.36, 4.44, 34.62], [2.75, 6.53, 33.86], [5.55, 6.54, 33.85], [4.16, 4.44, 33.07], [1.37, 4.43, 31.52], [4.12, 6.56, 31.52], [4.18, 4.44, 30.05], [5.55, 6.51, 29.18], [2.71, 6.59, 29.16], [1.43, 4.43, 28.43], [4.31, 4.54, 27.12], [1.46, 6.42, 26.74], [4.14, 8.63, 39.22], [5.48, 10.73, 38.47], [2.77, 10.73, 38.47], [1.35, 8.63, 37.88], [4.14, 8.64, 36.2], [1.34, 10.73, 36.18], [1.34, 8.63, 34.62], [2.73, 10.73, 33.86], [5.53, 10.73, 33.85], [4.14, 8.63, 33.07], [1.33, 8.64, 31.46], [4.07, 10.7, 31.51], [4.16, 8.63, 29.92], [5.43, 10.75, 29.12], [2.63, 10.69, 29.15], [1.02, 8.65, 28.19], [3.61, 8.62, 26.83], [1.35, 10.84, 26.68]], "relaxed_positions_A": [[2.77, 2.82, 6.86], [0.0, 0.01, 7.15], [2.72, 0.03, 6.87], [5.54, 2.87, 6.87], [1.34, 4.23, 8.81], [2.76, 5.6, 8.77], [-0.01, 2.8, 8.77], [4.12, 4.24, 8.8], [1.35, 1.45, 8.8], [4.15, 1.43, 8.78], [5.57, 0.02, 10.83], [2.78, 2.81, 10.82], [5.51, 2.84, 10.8], [2.75, 0.06, 10.8], [4.13, 1.45, 12.75], [-0.01, 2.79, 12.76], [2.77, 5.59, 12.76], [1.33, 1.46, 12.76], [4.11, 4.25, 12.76], [1.32, 4.25, 12.76], [2.76, 2.82, 14.73], [5.58, 0.01, 14.73], [2.74, 0.05, 14.73], [5.53, 2.85, 14.73], [1.32, 4.25, 16.7], [2.77, 5.59, 16.7], [-0.01, 2.79, 16.7], [4.11, 4.25, 16.7], [1.33, 1.46, 16.7], [4.13, 1.45, 16.71], [5.57, 0.02, 18.67], [2.77, 2.8, 18.67], [5.52, 2.84, 18.67], [2.75, 0.06, 18.67], [4.12, 1.45, 20.64], [5.54, 2.79, 20.6], [2.74, 5.6, 20.6], [1.33, 1.46, 20.65], [4.11, 4.24, 20.65], [1.32, 4.26, 20.7], [2.71, 2.81, 22.63], [5.41, 16.77, 22.63], [2.74, 0.05, 22.65], [5.48, 2.8, 22.64], [1.31, 4.3, 24.44], [2.64, 5.53, 24.49], [5.46, 2.77, 24.5], [4.13, 4.3, 24.69], [1.29, 1.46, 24.62], [4.1, 1.49, 24.72], [2.74, 8.41, 6.86], [-0.03, 5.6, 7.15], [2.69, 5.63, 6.87], [5.51, 8.46, 6.87], [1.31, 9.82, 8.81], [2.74, 11.19, 8.77], [-0.04, 8.4, 8.77], [4.09, 9.83, 8.8], [1.32, 7.04, 8.8], [4.12, 7.03, 8.78], [5.54, 5.61, 10.83], [2.75, 8.4, 10.82], [5.48, 8.43, 10.8], [2.72, 5.65, 10.8], [4.1, 7.04, 12.75], [-0.04, 8.39, 12.76], [2.74, 11.18, 12.76], [1.3, 7.05, 12.76], [4.08, 9.84, 12.76], [1.29, 9.84, 12.76], [2.73, 8.41, 14.73], [5.56, 5.6, 14.73], [2.71, 5.64, 14.73], [5.5, 8.44, 14.73], [1.29, 9.84, 16.7], [2.74, 11.18, 16.7], [-0.04, 8.39, 16.7], [4.08, 9.84, 16.7], [1.3, 7.05, 16.7], [4.1, 7.04, 16.71], [5.54, 5.62, 18.67], [2.75, 8.39, 18.67], [5.49, 8.44, 18.67], [2.72, 5.65, 18.67], [4.13, 7.05, 20.63], [-0.05, 8.39, 20.58], [2.74, 11.18, 20.6], [1.32, 7.05, 20.66], [4.1, 9.84, 20.64], [1.31, 9.83, 20.67], [2.76, 8.41, 22.63], [5.49, 5.58, 22.63], [2.82, 5.69, 22.64], [-0.08, 8.42, 22.65], [1.3, 9.87, 24.61], [2.77, 11.16, 24.5], [0.01, 8.36, 24.48], [4.13, 9.9, 24.7], [1.36, 7.04, 24.55], [4.2, 7.16, 24.82], [2.71, 14.0, 6.86], [-0.06, 11.19, 7.15], [2.66, 11.22, 6.87], [5.48, 14.05, 6.87], [1.28, 15.41, 8.81], [2.79, 0.01, 8.77], [-0.07, 13.99, 8.77], [4.06, 15.42, 8.8], [1.29, 12.63, 8.8], [4.09, 12.62, 8.78], [5.51, 11.21, 10.83], [2.72, 13.99, 10.82], [5.46, 14.02, 10.8], [2.69, 11.24, 10.8], [4.08, 12.63, 12.75], [-0.07, 13.98, 12.76], [2.71, 16.77, 12.76], [1.27, 12.64, 12.76], [4.05, 15.44, 12.76], [1.27, 15.43, 12.76], [2.7, 14.0, 14.73], [5.53, 11.19, 14.73], [2.68, 11.23, 14.73], [5.47, 14.03, 14.73], [1.27, 15.43, 16.7], [2.71, 16.77, 16.7], [-0.07, 13.98, 16.7], [4.05, 15.44, 16.7], [1.27, 12.64, 16.7], [4.08, 12.63, 16.71], [5.51, 11.21, 18.67], [2.72, 13.99, 18.67], [5.46, 14.03, 18.67], [2.69, 11.24, 18.67], [4.07, 12.64, 20.64], [5.5, 13.98, 20.6], [2.68, 16.78, 20.58], [1.27, 12.64, 20.69], [4.04, 15.44, 20.64], [1.26, 15.43, 20.66], [2.69, 14.01, 22.63], [-0.05, 11.17, 22.63], [2.76, 11.2, 22.64], [5.4, 14.11, 22.63], [1.17, 15.47, 24.55], [2.57, 16.77, 24.48], [-0.05, 13.92, 24.49], [3.96, 15.56, 24.79], [1.21, 12.62, 24.43], [4.05, 12.68, 24.71], [4.12, 12.85, 39.22], [5.46, 14.94, 38.47], [2.75, 14.95, 38.47], [1.32, 12.85, 37.88], [4.11, 12.85, 36.2], [1.31, 14.95, 36.19], [1.32, 12.85, 34.62], [2.71, 14.95, 33.86], [5.5, 14.95, 33.85], [4.11, 12.85, 33.07], [1.32, 12.84, 31.5], [4.13, 14.98, 31.52], [4.14, 12.85, 30.07], [-0.06, 15.0, 29.15], [2.69, 14.88, 29.17], [1.21, 12.85, 28.36], [3.93, 12.94, 27.14], [1.21, 14.91, 26.68], [4.18, 0.27, 39.22], [5.53, 2.36, 38.47], [2.82, 2.36, 38.47], [1.39, 0.27, 37.88], [4.18, 0.27, 36.2], [1.38, 2.37, 36.19], [1.38, 0.27, 34.62], [2.77, 2.36, 33.86], [5.57, 2.37, 33.85], [4.18, 0.27, 33.07], [1.38, 0.27, 31.48], [4.22, 2.34, 31.51], [4.13, 0.27, 29.94], [0.07, 2.34, 29.14], [2.87, 2.4, 29.07], [1.65, 0.27, 28.33], [4.65, 0.23, 26.87], [1.35, 2.39, 26.67], [4.16, 4.46, 39.22], [5.5, 6.56, 38.47], [2.79, 6.56, 38.47], [1.37, 4.46, 37.88], [4.16, 4.47, 36.2], [1.35, 6.56, 36.19], [1.36, 4.46, 34.62], [2.75, 6.56, 33.86], [5.55, 6.56, 33.85], [4.16, 4.46, 33.07], [1.36, 4.45, 31.5], [4.12, 6.58, 31.52], [4.14, 4.46, 30.06], [5.57, 6.5, 29.19], [2.72, 6.61, 29.14], [1.47, 4.46, 28.36], [4.35, 4.59, 27.11], [1.41, 6.55, 26.69], [4.14, 8.65, 39.22], [5.48, 10.75, 38.47], [2.77, 10.75, 38.47], [1.34, 8.66, 37.88], [4.14, 8.66, 36.2], [1.33, 10.75, 36.19], [1.34, 8.66, 34.62], [2.73, 10.75, 33.86], [5.53, 10.75, 33.85], [4.14, 8.66, 33.07], [1.34, 8.66, 31.49], [4.07, 10.73, 31.51], [4.18, 8.66, 29.96], [5.42, 10.79, 29.09], [2.63, 10.74, 29.14], [1.08, 8.66, 28.35], [3.66, 8.65, 26.9], [1.32, 10.77, 26.67]], "largest_force_eV_per_A": 0.03}, "notes_on_the_results": {"warnings": ["The Fermi level has reached r²SCAN's own conduction band, whose carriers hold it back, so the barriers are less sure. The edges are read just behind the relaxed atoms."]}, "run_times": ["structure search with the learned potential PET-MAD and D3 (222 atoms): 536 s on 16 vCPUs (AMD EPYC).", "r²SCAN+rVV10 potentials and edges of a bulk crystal in our DFT code (10 atoms): 10 s on 16 vCPUs (AMD EPYC).", "HSE06 band edges of a bulk crystal in our DFT code (10 atoms): 11 s on 16 vCPUs (AMD EPYC).", "r²SCAN+rVV10 relaxation of a slab in our DFT code, 7 runs (72 to 222 atoms): 125 to 3,293 s each on 16 vCPUs (AMD EPYC, Intel Xeon).", "r²SCAN+rVV10 single point of a slab in our DFT code, 3 runs (222 atoms): 368 to 474 s each on 60 vCPUs (AMD EPYC, Intel Xeon).", "r²SCAN+rVV10 single point of a slab in our DFT code, 4 runs (72 to 150 atoms): 88 to 231 s each on 16 vCPUs (AMD EPYC, Intel Xeon)."]}